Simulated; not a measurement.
{"material": "I-42d MgGeAs₂(001) on R3c Ag₃AsS₃(11-20)", "family": "junctions of semiconductors and insulators", "design": {"substrate": "Ag3AsS3", "film": "MgGeAs2", "fit": 1}, "method": "One abrupt interface between two stoichiometric slabs in vacuum, at 0 K, with the film strained to the substrate. Indices are on the axes of each space group's standard setting. Each crystal was relaxed beforehand in r²SCAN+rVV10 in VASP. The learned potential PET-MAD ranked its faces and endings, and with D3 chose the arrangement, and but for magnetic metals and some other magnets set the film's thinning and inner displacements and each slab's far face, which DFT holds as they are. r²SCAN+rVV10 in our DFT code (PAW, 480 eV, dipole correction) relaxed up to 6 Å on each side of the interface, and the same atoms of each slab alone, for up to three pairs of endings. The values are those of the pair with the highest work of separation less the cost of its two cuts, which is the potential's less what the bare slabs gain in DFT. Band edges are those of the unstrained bulk crystals in HSE06, plus any spin–orbit shift from r²SCAN in VASP, lined up by the atoms' potentials in each slab's middle, and followed to the interface along any field there.", "check_against_measurements": {"summary": "The valence offsets were compared with published measurements on 103 pairs, whatever face was measured, and the conduction offsets on 40, many of them derived from measured gaps. They were 0.91 and 0.93 eV off (root mean square). Half of the valence offsets were within 0.38 eV, but 19 missed by over 1 eV, and the worst by 3.9 eV. Sorted afterwards, those with a face that is said to be made neutral by a partly filled plane, or with a warning of a field, did no better than predicting no change, and those with a gap of over 6 eV were about 1.2 eV off. The work and the dipole are unchecked. About a fifth of the library was added after this comparison: most of its magnets, ordered alloys and semimetals, every crystal of over 24 atoms, and those with Pr, Nd or a noble gas.", "properties": {"valence offset": {"bar": "missed, with a mean error in a change of 0.92 eV, against a bar of 0.35 and 1.76 for predicting no change", "least_change_taken_as_resolved": "0.95 eV"}, "conduction offset": {"bar": "missed, with a mean error in a change of 0.70 eV, against a bar of 0.35 and 1.42 for predicting no change", "least_change_taken_as_resolved": "0.95 eV"}}}, "known_limit": "Our DFT code often warns that a k-mesh, which is shifted off Γ, lacks the crystal's symmetry. For 107 bulk crystals with that warning, the HSE06 gaps were within 0.1 eV of VASP's. Its effect on the slabs is untested.", "warnings": ["Nothing tests how far the two crystals would react in time, or whether this interface could be grown. Other faces, endings or oxygen contents can give very different values."], "caution": "Some of these results are doubtful; see the notes after them.", "substrate": {"formula": "Ag3AsS3", "space_group": "R3c", "lattice_lengths_A": [10.714, 10.714, 8.835], "face": "(11-20)", "cells_in_the_ending": 1, "outer_planes_before_relaxing": "Ag, AgS₂ at 0.7 Å, Ag at 1.4 Å, As₂S₂ at 2.5 Å", "on_the_relaxed_bare_face": "each element's outermost atom lies at a depth of 0.0 Å for S, 0.6 Å for Ag and 1.8 Å for As", "hse06_gap_eV": 1.78, "r2scan_rvv10_gap_without_spin_orbit_coupling_eV": 1.21, "spin_orbit_coupling_included": true, "bare_ionisation_energy_eV": 5.5, "bare_electron_affinity_eV": 3.72}, "film": {"formula": "MgGeAs2", "space_group": "I-42d", "lattice_lengths_A": [5.944, 5.944, 11.071], "face": "(001)", "cells_in_the_ending": 1, "outer_planes_before_relaxing": "As, MgGe at 1.4 Å, As₂ at 2.8 Å (the cut goes through a plane of As₂, and leaves it partly filled, with As)", "on_the_relaxed_bare_face": "each element's outermost atom lies at a depth of 0.0 Å for As, 1.2 Å for Mg and 1.6 Å for Ge", "note": "The lattice lengths are the unstrained crystal's, and the bare levels the strained film's.", "hse06_gap_eV": 1.51, "r2scan_rvv10_gap_without_spin_orbit_coupling_eV": 1.25, "spin_orbit_coupling_included": true, "bare_ionisation_energy_eV": 5.41, "bare_electron_affinity_eV": 3.89}, "fit": "3 cells of MgGeAs₂(001) on 2 of Ag₃AsS₃(11-20), with [1-10] along [1-102], in 109.3 Å² and 236 atoms; the film is strained by +4.1% and −0.9% in the plane and −2.0% along its normal", "values": {"valence_offset_eV": -0.01, "conduction_offset_eV": -0.27, "work_of_separation_J_per_m2": 1.02, "shortest_distance_across_A": 2.44, "interface_dipole_eV": -0.1, "alignment": "between types I and II, as the two valence edges are nearly level"}, "standard_errors": {}, "definitions": {"valence_offset_eV": "The film's valence edge less the substrate's.", "conduction_offset_eV": "The film's conduction edge less the substrate's.", "work_of_separation_J_per_m2": "The energy to part the interface into two relaxed slabs, with the film still strained.", "shortest_distance_across_A": "The shortest distance between an atom of the substrate and one of the film.", "interface_dipole_eV": "How far joining raises the film's levels against the substrate's, from where a common vacuum level puts them."}, "search": ["the learned potential PET-MAD, with D3's dispersion, relaxed 32 placings, and has a work of separation of 1.03 J/m² for this one", "Ag₃AsS₃ ends, before relaxing and in one cell of its face, in Ag, AgS₂ at 0.7 Å, Ag at 1.4 Å, As₂S₂ at 2.5 Å", "MgGeAs₂ ends, before relaxing and in one cell of its face, in As, MgGe at 1.4 Å, As₂ at 2.8 Å (the cut goes through a plane of As₂, and leaves it partly filled, with As)"], "other_endings": [], "bonding": "shortest distance across 2.44 Å (Ge–Ag, the film's atom first); contacts within 1.17 times their covalent radii and 0.7 Å of both atoms' shortest: Ge–Ag 3.7 per nm² at 2.44–2.91 Å, Mg–S 3.7 per nm² at 2.47–2.69 Å, As–Ag 5.5 per nm² at 2.64–3.08 Å", "structure": {"cell_A": [[-3.053, 7.977, 0.0], [-10.649, -7.977, 0.0], [0.0, 0.0, 61.44]], "symbols": "Ag Ag S S Ag S As As S Ag S S Ag Ag Ag Ag S S Ag S As As S Ag S S Ag Ag Ag Ag S S Ag S As As S Ag S S Ag Ag Ag Ag S S Ag S As As S Ag S S Ag Ag Ag Ag S S Ag S As As S Ag S S Ag Ag Ag Ag S S Ag S As As S Ag S S Ag Ag Ag Ag S S Ag S As As S Ag S S Ag Ag Ag Ag S S Ag S As As S Ag S S Ag Ag Ag Ag S S Ag S As As S Ag S S Ag Ag Ag Ag S S Ag S As As S Ag S S Ag Ag As Mg Ge As As Mg Ge As As Mg Ge As As Mg Ge As As Mg Ge As As Mg Ge As As Mg Ge As As Mg Ge As As Mg Ge As As Mg Ge As As Mg Ge As As Mg Ge As As Mg Ge As As Mg Ge As As Mg Ge As As Mg Ge As As Mg Ge As As Mg Ge As As Mg Ge As As Mg Ge As As Mg Ge As As Mg Ge As As Mg Ge As As Mg Ge As", "substrate_atoms": 140, "positions_from_the_learned_potential_A": [[-11.7, -5.18, 7.14], [-4.5, -2.43, 7.33], [-1.04, 0.23, 7.05], [-5.83, 4.06, 6.57], [-3.12, -0.14, 8.29], [-3.26, 2.91, 8.49], [-6.56, 0.8, 8.75], [-4.66, 4.74, 8.39], [-5.25, -1.05, 9.11], [-8.23, 3.8, 9.88], [-1.17, 0.38, 10.47], [-5.83, 4.21, 10.32], [-3.73, 1.81, 10.65], [-3.44, -1.59, 11.25], [-3.32, 6.38, 11.65], [-6.98, 1.6, 12.26], [-2.38, 4.24, 12.32], [-4.48, 0.35, 12.44], [-4.67, 3.76, 13.04], [-1.69, -0.98, 13.98], [-4.9, -3.1, 14.1], [-3.0, 0.89, 14.1], [-6.64, 3.01, 14.23], [-6.57, -0.22, 15.17], [-2.58, 4.34, 15.76], [-4.28, 0.26, 15.89], [-5.08, 5.59, 15.94], [-5.22, 2.39, 16.55], [-1.79, 2.39, 17.01], [-5.45, -2.39, 17.62], [-0.86, 0.26, 17.67], [-6.01, 4.34, 17.8], [-3.14, -0.22, 18.39], [-3.22, 3.01, 19.33], [-6.43, 0.89, 19.46], [-4.53, 4.87, 19.46], [-5.12, -0.98, 19.59], [-8.09, 3.76, 20.52], [-1.06, 0.35, 21.12], [-5.81, 4.24, 21.24], [-3.55, 1.6, 21.3], [-3.69, -1.59, 21.91], [-3.32, 6.38, 22.36], [-6.98, 1.6, 22.98], [-2.38, 4.24, 23.03], [-4.48, 0.35, 23.16], [-4.67, 3.76, 23.75], [-1.69, -0.98, 24.69], [-4.9, -3.1, 24.82], [-3.0, 0.89, 24.82], [-6.64, 3.01, 24.94], [-6.57, -0.22, 25.88], [-2.58, 4.34, 26.47], [-4.28, 0.26, 26.6], [-5.08, 5.59, 26.66], [-5.29, 2.36, 27.29], [-1.74, 2.52, 27.89], [-5.42, -2.5, 28.34], [-0.62, 0.39, 28.5], [-6.0, 4.32, 28.54], [-2.93, -0.22, 28.85], [-3.4, 2.67, 30.07], [-6.39, 0.77, 30.2], [-4.65, 4.51, 30.4], [-4.89, -0.95, 30.08], [-8.35, 3.38, 30.96], [-1.23, 0.12, 31.96], [-6.22, 3.86, 32.01], [-2.63, 2.18, 32.59], [-4.33, -1.91, 32.26], [-7.91, 2.79, 7.14], [-11.35, -2.43, 7.33], [-7.89, 0.23, 7.05], [-9.63, -3.91, 6.57], [-9.97, -0.14, 8.29], [-7.06, -5.06, 8.49], [-10.35, -7.17, 8.75], [-8.46, -3.24, 8.39], [-12.1, -1.05, 9.11], [-12.03, -4.18, 9.88], [-8.02, 0.38, 10.47], [-9.63, -3.77, 10.32], [-10.58, 1.81, 10.65], [-10.29, -1.59, 11.25], [-7.11, -1.59, 11.65], [-10.77, -6.38, 12.26], [-6.18, -3.73, 12.32], [-11.33, 0.35, 12.44], [-8.47, -4.21, 13.04], [-8.54, -0.98, 13.98], [-11.75, -3.1, 14.1], [-9.85, 0.89, 14.1], [-10.44, -4.97, 14.23], [-13.42, -0.22, 15.17], [-6.38, -3.64, 15.76], [-11.13, 0.26, 15.89], [-8.87, -2.39, 15.94], [-9.01, -5.58, 16.55], [-8.64, 2.39, 17.01], [-12.3, -2.39, 17.62], [-7.71, 0.26, 17.67], [-9.81, -3.64, 17.8], [-9.99, -0.22, 18.39], [-7.01, -4.97, 19.33], [-10.23, -7.09, 19.46], [-8.33, -3.1, 19.46], [-11.97, -0.98, 19.59], [-11.89, -4.21, 20.52], [-7.91, 0.35, 21.12], [-9.61, -3.73, 21.24], [-10.4, 1.6, 21.3], [-10.54, -1.59, 21.91], [-7.11, -1.59, 22.36], [-10.77, -6.38, 22.98], [-6.18, -3.73, 23.03], [-11.33, 0.35, 23.16], [-8.47, -4.21, 23.75], [-8.54, -0.98, 24.69], [-11.75, -3.1, 24.82], [-9.85, 0.89, 24.82], [-10.44, -4.97, 24.94], [-13.42, -0.22, 25.88], [-6.38, -3.64, 26.47], [-11.13, 0.26, 26.6], [-8.87, -2.39, 26.66], [-9.21, -5.59, 27.3], [-8.52, 2.38, 27.68], [-12.49, -2.18, 28.34], [-7.68, 0.19, 28.38], [-9.9, -3.52, 28.55], [-10.01, -0.33, 28.99], [-7.28, -5.25, 29.75], [-10.31, -7.09, 30.54], [-8.25, -3.21, 30.12], [-11.9, -0.89, 30.44], [-11.88, -4.09, 30.66], [-7.57, -0.07, 31.88], [-9.65, -3.61, 31.85], [-10.01, 0.98, 31.71], [-10.82, -1.52, 32.94], [-7.34, 4.59, 54.87], [-7.72, -0.94, 53.48], [-2.76, 0.82, 53.18], [-6.65, -2.85, 52.05], [-2.38, -1.32, 52.07], [-4.52, -2.04, 50.69], [-6.05, 1.9, 50.65], [-5.43, 0.0, 49.31], [-6.65, 3.84, 49.31], [-3.25, 0.59, 47.97], [-7.31, -0.74, 47.94], [-2.54, -1.53, 46.6], [-6.49, -2.61, 46.59], [-6.04, 1.92, 45.22], [-4.51, -2.07, 45.25], [-6.96, 3.99, 43.88], [-5.12, -0.15, 43.88], [-7.3, -0.74, 42.54], [-3.25, 0.59, 42.52], [-6.6, -2.86, 41.17], [-2.43, -1.28, 41.17], [-4.52, -2.07, 39.8], [-6.04, 1.92, 39.83], [-5.44, -0.01, 38.5], [-6.77, 3.81, 38.41], [-3.14, 0.41, 37.3], [-7.32, -0.78, 37.17], [-2.4, -1.48, 35.71], [-6.47, -2.41, 35.6], [-7.07, 1.79, 33.47], [-4.56, -1.2, 34.6], [-4.55, 1.25, 34.17], [-9.87, -0.73, 54.87], [-10.26, -6.26, 53.48], [-8.34, 3.48, 53.18], [-12.24, -0.19, 52.05], [-7.97, 1.34, 52.07], [-10.11, 0.62, 50.69], [-8.58, -3.42, 50.65], [-7.97, -5.31, 49.31], [-9.18, -1.48, 49.31], [-8.83, 3.25, 47.97], [-9.84, -6.06, 47.94], [-8.13, 1.13, 46.6], [-12.07, 0.05, 46.59], [-8.57, -3.4, 45.22], [-10.1, 0.59, 45.25], [-9.49, -1.33, 43.88], [-7.65, -5.47, 43.88], [-9.84, -6.06, 42.54], [-8.83, 3.25, 42.52], [-12.19, -0.2, 41.17], [-8.01, 1.38, 41.17], [-10.1, 0.59, 39.8], [-8.57, -3.4, 39.83], [-7.86, -5.28, 38.41], [-9.21, -1.48, 38.5], [-8.86, 3.28, 36.77], [-9.78, -6.04, 37.15], [-8.16, 0.98, 35.77], [-12.21, 0.11, 35.67], [-8.48, -3.46, 34.02], [-10.15, 0.52, 34.43], [-9.64, 2.8, 33.67], [-1.75, 1.93, 54.87], [-5.19, 4.38, 53.48], [-10.87, -1.84, 53.18], [-4.12, 2.47, 52.05], [-10.5, -3.98, 52.07], [-1.99, 3.28, 50.69], [-3.51, 7.22, 50.65], [-2.9, 5.32, 49.31], [-1.06, 1.18, 49.31], [-11.36, -2.07, 47.97], [-4.77, 4.58, 47.94], [-10.66, -4.19, 46.6], [-3.95, 2.71, 46.59], [-3.51, 7.24, 45.22], [-1.98, 3.25, 45.25], [-1.37, 1.33, 43.88], [-2.59, 5.17, 43.88], [-4.77, 4.58, 42.54], [-11.36, -2.07, 42.52], [-4.07, 2.46, 41.17], [-10.54, -3.94, 41.17], [-1.98, 3.25, 39.8], [-3.51, 7.24, 39.83], [-2.92, 5.31, 38.43], [-1.0, 1.22, 38.53], [-11.38, -1.98, 37.06], [-4.89, 4.6, 37.12], [-10.45, -4.13, 35.77], [-3.76, 2.63, 36.1], [-3.45, 7.12, 34.06], [-1.96, 3.62, 34.83], [-2.43, 4.94, 32.99]], "relaxed_positions_A": [[-11.7, -5.18, 7.14], [-4.5, -2.43, 7.33], [-1.04, 0.23, 7.05], [-5.83, 4.06, 6.57], [-3.12, -0.14, 8.29], [-3.26, 2.91, 8.49], [-6.56, 0.8, 8.75], [-4.66, 4.74, 8.39], [-5.25, -1.05, 9.11], [-8.23, 3.8, 9.88], [-1.17, 0.38, 10.47], [-5.83, 4.21, 10.32], [-3.73, 1.81, 10.65], [-3.44, -1.59, 11.25], [-3.32, 6.38, 11.65], [-6.98, 1.6, 12.26], [-2.38, 4.24, 12.32], [-4.48, 0.35, 12.44], [-4.67, 3.76, 13.04], [-1.69, -0.98, 13.98], [-4.9, -3.1, 14.1], [-3.0, 0.89, 14.1], [-6.64, 3.01, 14.23], [-6.57, -0.22, 15.17], [-2.58, 4.34, 15.76], [-4.28, 0.26, 15.89], [-5.08, 5.59, 15.94], [-5.22, 2.39, 16.55], [-1.79, 2.39, 17.01], [-5.45, -2.39, 17.62], [-0.86, 0.26, 17.67], [-6.01, 4.34, 17.8], [-3.14, -0.22, 18.39], [-3.22, 3.01, 19.33], [-6.43, 0.89, 19.46], [-4.53, 4.87, 19.46], [-5.12, -0.98, 19.59], [-8.09, 3.76, 20.52], [-1.06, 0.35, 21.12], [-5.81, 4.24, 21.24], [-3.55, 1.6, 21.3], [-3.69, -1.59, 21.91], [-3.32, 6.38, 22.36], [-6.98, 1.6, 22.98], [-2.38, 4.24, 23.03], [-4.48, 0.35, 23.16], [-4.67, 3.76, 23.75], [-1.69, -0.98, 24.69], [-4.9, -3.1, 24.82], [-3.0, 0.89, 24.82], [-6.64, 3.01, 24.94], [-6.57, -0.22, 25.88], [-2.58, 4.34, 26.47], [-4.28, 0.26, 26.6], [-5.08, 5.59, 26.66], [-5.28, 2.38, 27.26], [-1.76, 2.56, 27.99], [-5.46, -2.44, 28.3], [-0.57, 0.43, 28.51], [-5.97, 4.32, 28.55], [-2.89, -0.19, 28.78], [-3.37, 2.67, 30.13], [-6.39, 0.77, 30.16], [-4.61, 4.54, 30.4], [-4.85, -0.92, 30.03], [-8.23, 3.4, 30.78], [-1.26, 0.1, 31.94], [-6.17, 3.86, 31.98], [-2.62, 2.21, 32.64], [-4.32, -1.92, 32.16], [-7.91, 2.79, 7.14], [-11.35, -2.43, 7.33], [-7.89, 0.23, 7.05], [-9.63, -3.91, 6.57], [-9.97, -0.14, 8.29], [-7.06, -5.06, 8.49], [-10.35, -7.17, 8.75], [-8.46, -3.24, 8.39], [-12.1, -1.05, 9.11], [-12.03, -4.18, 9.88], [-8.02, 0.38, 10.47], [-9.63, -3.77, 10.32], [-10.58, 1.81, 10.65], [-10.29, -1.59, 11.25], [-7.11, -1.59, 11.65], [-10.77, -6.38, 12.26], [-6.18, -3.73, 12.32], [-11.33, 0.35, 12.44], [-8.47, -4.21, 13.04], [-8.54, -0.98, 13.98], [-11.75, -3.1, 14.1], [-9.85, 0.89, 14.1], [-10.44, -4.97, 14.23], [-13.42, -0.22, 15.17], [-6.38, -3.64, 15.76], [-11.13, 0.26, 15.89], [-8.87, -2.39, 15.94], [-9.01, -5.58, 16.55], [-8.64, 2.39, 17.01], [-12.3, -2.39, 17.62], [-7.71, 0.26, 17.67], [-9.81, -3.64, 17.8], [-9.99, -0.22, 18.39], [-7.01, -4.97, 19.33], [-10.23, -7.09, 19.46], [-8.33, -3.1, 19.46], [-11.97, -0.98, 19.59], [-11.89, -4.21, 20.52], [-7.91, 0.35, 21.12], [-9.61, -3.73, 21.24], [-10.4, 1.6, 21.3], [-10.54, -1.59, 21.91], [-7.11, -1.59, 22.36], [-10.77, -6.38, 22.98], [-6.18, -3.73, 23.03], [-11.33, 0.35, 23.16], [-8.47, -4.21, 23.75], [-8.54, -0.98, 24.69], [-11.75, -3.1, 24.82], [-9.85, 0.89, 24.82], [-10.44, -4.97, 24.94], [-13.42, -0.22, 25.88], [-6.38, -3.64, 26.47], [-11.13, 0.26, 26.6], [-8.87, -2.39, 26.66], [-9.27, -5.6, 27.28], [-8.5, 2.39, 27.69], [-12.47, -2.19, 28.35], [-7.68, 0.18, 28.36], [-9.85, -3.52, 28.57], [-10.02, -0.4, 28.91], [-7.26, -5.29, 29.79], [-10.31, -7.1, 30.58], [-8.2, -3.2, 30.13], [-11.89, -0.89, 30.47], [-11.88, -4.08, 30.73], [-7.58, -0.07, 31.85], [-9.62, -3.52, 31.84], [-10.03, 0.91, 31.59], [-10.8, -1.44, 32.99], [-7.36, 4.6, 54.92], [-7.74, -0.93, 53.53], [-2.77, 0.82, 53.22], [-6.67, -2.85, 52.09], [-2.4, -1.31, 52.12], [-4.54, -2.03, 50.73], [-6.06, 1.9, 50.69], [-5.45, 0.01, 49.35], [-6.66, 3.85, 49.35], [-3.26, 0.6, 48.01], [-7.32, -0.74, 47.99], [-2.56, -1.52, 46.64], [-6.5, -2.6, 46.63], [-6.06, 1.93, 45.26], [-4.53, -2.06, 45.29], [-6.98, 4.0, 43.92], [-5.14, -0.14, 43.93], [-7.32, -0.73, 42.58], [-3.26, 0.59, 42.56], [-6.62, -2.85, 41.21], [-2.45, -1.27, 41.21], [-4.53, -2.06, 39.84], [-6.06, 1.93, 39.87], [-5.49, -0.02, 38.51], [-6.73, 3.84, 38.49], [-3.16, 0.41, 37.37], [-7.37, -0.79, 37.15], [-2.44, -1.47, 35.77], [-6.48, -2.44, 35.6], [-7.01, 1.77, 33.44], [-4.56, -1.28, 34.51], [-4.52, 1.22, 34.18], [-9.89, -0.72, 54.92], [-10.27, -6.25, 53.53], [-8.36, 3.48, 53.22], [-12.26, -0.19, 52.09], [-7.98, 1.35, 52.12], [-10.12, 0.63, 50.73], [-8.6, -3.41, 50.69], [-7.98, -5.31, 49.35], [-9.2, -1.47, 49.35], [-8.85, 3.26, 48.01], [-9.85, -6.05, 47.99], [-8.14, 1.13, 46.64], [-12.09, 0.06, 46.63], [-8.59, -3.39, 45.26], [-10.12, 0.6, 45.29], [-9.51, -1.32, 43.92], [-7.67, -5.46, 43.93], [-9.85, -6.05, 42.58], [-8.85, 3.25, 42.56], [-12.2, -0.19, 41.21], [-8.03, 1.38, 41.21], [-10.12, 0.6, 39.84], [-8.59, -3.39, 39.87], [-7.89, -5.29, 38.48], [-9.24, -1.48, 38.51], [-8.85, 3.34, 36.97], [-9.79, -6.04, 37.18], [-8.16, 1.07, 35.79], [-12.24, 0.11, 35.66], [-8.46, -3.47, 34.03], [-10.18, 0.66, 34.49], [-9.63, 2.77, 33.45], [-1.77, 1.94, 54.92], [-5.21, 4.38, 53.53], [-10.89, -1.83, 53.22], [-4.14, 2.47, 52.09], [-10.52, -3.97, 52.12], [-2.01, 3.29, 50.73], [-3.53, 7.22, 50.69], [-2.92, 5.33, 49.35], [-1.08, 1.19, 49.35], [-11.38, -2.06, 48.01], [-4.79, 4.58, 47.99], [-10.68, -4.18, 46.64], [-3.97, 2.71, 46.63], [-3.53, 7.24, 45.26], [-2.0, 3.26, 45.29], [-1.39, 1.34, 43.92], [-2.61, 5.17, 43.93], [-4.79, 4.59, 42.58], [-11.38, -2.07, 42.56], [-4.09, 2.46, 41.21], [-10.56, -3.93, 41.21], [-2.0, 3.26, 39.84], [-3.52, 7.24, 39.87], [-2.93, 5.32, 38.46], [-1.01, 1.23, 38.57], [-11.41, -1.99, 37.05], [-4.88, 4.61, 37.14], [-10.43, -4.15, 35.77], [-3.79, 2.6, 36.12], [-3.56, 7.13, 34.08], [-1.96, 3.56, 34.87], [-2.36, 4.99, 33.1]], "largest_force_eV_per_A": 0.042}, "notes_on_the_results": {"warnings": ["MgGeAs₂'s bare levels, and so the dipole, are those of its partly filled plane, and may be far from a real surface's. So may the line-up, where the crystals hardly bond.", "The joined cell has rearranged, moving an atom of Ag in Ag₃AsS₃ by 1.3 Å and an atom of As in MgGeAs₂ by 1.9 Å, and another search could end elsewhere.", "Alone, the slab of MgGeAs₂ has rearranged, moving an atom of As by 1.5 Å. Its bare levels are that slab's, and the work is measured against it."]}, "run_times": ["structure search with the learned potential PET-MAD and D3 (236 atoms): 552 s on 16 vCPUs (AMD EPYC).", "r²SCAN+rVV10 potentials and edges of a bulk crystal in our DFT code, 2 runs (8 to 14 atoms): 6 to 33 s each on 16 vCPUs (AMD EPYC).", "HSE06 band edges of a bulk crystal in our DFT code, 2 runs (8 to 14 atoms): 21 to 117 s each on 16 vCPUs (AMD EPYC).", "r²SCAN+rVV10 relaxation of a slab in our DFT code, 3 runs (96 to 236 atoms): 132 to 1,422 s each on 16 vCPUs (AMD EPYC, Intel Xeon).", "r²SCAN+rVV10 single point of a slab in our DFT code (236 atoms): 670 s on 60 vCPUs (Intel Xeon).", "r²SCAN+rVV10 single point of a slab in our DFT code, 2 runs (96 to 140 atoms): 100 to 266 s each on 16 vCPUs (AMD EPYC, Intel Xeon)."]}